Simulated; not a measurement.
{"property": "nucleation of a metal on a surface: a small cluster, flat against heaped", "metal": "Ir", "atoms": 2, "substrate": "bare TiC(100)", "series": ["Ir clusters on bare TiC(100), by the number of atoms", "Clusters of 2 atoms on bare TiC(100), by the metal", "Clusters of 2 Ir atoms, by the substrate"], "slab": "The slab was cut from the bulk crystal, with 4 atomic layers. The lowest 2 are held at the bulk's places. Its cell has 104 atoms. ", "method": "Plane-wave PAW DFT, with a dipole correction, a 3×3 k-mesh and 0.15 eV of Gaussian smearing, from which the energies are extrapolated to none. r²SCAN+rVV10 (cutoff 570 eV) chose the structures. RPBE (420 eV) and PBEsol (420 eV) relaxed those again wherever they give a value, with no wider search. All are on r²SCAN+rVV10's lattice. In the DFT code each final energy had a search for lower electronic states with collinear spins, which doesn't try every magnetic order. There is no spin–orbit, zero-point or thermal term, and no vibrations were calculated. The free atom is in each method's lowest state, which needn't be the real atom's.", "search": "The learned potentials PET-MAD-S v1.6.0 and PET-OMat-S v1.0.0 (with D3) and a third one relaxed 350 random, grown and altered starts, and any that split or came within 4.3 Å of its periodic image was dropped. r²SCAN+rVV10 at 450 eV on a 2×2 k-mesh shifted off Γ began to relax 12 of their low structures, and went on with 5, of which 4 had the full settings. A potential also chose some of the relaxations' steps, but every structure here ends on DFT's own forces (at most 0.06 eV/Å, or 0.08 in the other relaxed methods).", "definitions": "A cluster is heaped if an atom sits on top of others, or stands over 1.2 Å above one and clearly further from the slab, so an upright one counts. Any other is called flat, and can be tilted, puckered or even three-dimensional. Either may be a saddle. One under which a bond of the slab has parted counts apart, as reacted. Reactions, alloying and defects weren't searched for. But for their difference, the energies are of the lower of flat and heaped, and a positive binding is a gain.", "known_errors": "This method missed our own marks against measurements. In r²SCAN+rVV10, dimers' binding on metals had a median error of 47% (0.09 eV; always guessing the measured median gives 34%), too strong in 6 of 14, with the right sign in 10 of 11 changes over 0.1 eV. Lone atoms' binding, nearly all on metals, had a median error of 26% (0.53 eV; always guessing the measured median gives 15%), too strong in 21 of 26, with the right sign in 48 of 62 changes over 0.1 eV. Whether the flat cluster of six is the lower gave the observed wetting in 50 of 59 pairs, and wrongly said 'wets' in 9 and 'does not wet' in 0, while guessing that metals alone are wetted gets 50. No nitride, silica or passivated face was among these. A search of twice the effort from another seed, on 25 random pairs of this sort, ended over 0.1 eV lower for 8 of 129 structures and as much higher for 1 (by at most 1.2 eV, or 11% of that one's binding against free atoms). It found 6 forms that the first hadn't, and missed 3. With a denser mesh (and a metal one layer thicker) or a wider sheet, the binding per atom of 12 clusters of four against free atoms moved by at most 0.09 eV (2%). Heaped less flat moved by at most 0.11 eV (10% of its mean size), but for one case whose new search missed the lowest heap, by 2.0 eV.", "energies_eV": {"heaped less flat, for the whole cluster (positive if flat is lower)": {"r²SCAN+rVV10": 2.71, "PBEsol": 3.02}, "binding per atom, against lone adatoms": {"r²SCAN+rVV10": 0.53, "PBEsol": 0.52}, "binding of the last atom, against a lone adatom": {"r²SCAN+rVV10": 1.07, "PBEsol": 1.05}, "energy per atom over the bulk metal": {"r²SCAN+rVV10": 1.97, "PBEsol": 1.91}, "binding per atom, against free atoms": {"r²SCAN+rVV10": 5.61, "PBEsol": 6.47}}, "agreement_on_the_sign": {"heaped less flat, for the whole cluster (positive if flat is lower)": "all 2 methods agree", "binding per atom, against lone adatoms": "all 2 methods agree"}, "changes_of_form": ["In RPBE the flat cluster fell apart."], "reacted_over_the_lowest_intact_in_r²SCAN+rVV10_eV": 0.13, "structures_in_r²SCAN+rVV10": {"surface_cell_ang": [[11.02, 0.0], [0.0, 11.02]], "flat": {"shape": "a line", "raised_atoms": 0, "distances_between_neighbours_ang": [2.69], "each_atom's_nearest_in_the_slab_ang": ["C 1.91", "C 1.91"], "heights_over_the_clean_slab's_highest_atom_but_H_ang": [1.68, 1.68], "largest_move_of_a_slab_atom_but_H_ang": 0.32, "bader_charge_e": -0.49, "atoms'_Hirshfeld_moments_muB": [0.0, 0.0], "moment_of_the_cell_muB": 0.0, "work_function_eV": 4.32, "binding_within_the_cluster_lifted_off_and_frozen_eV": 2.86, "binding_of_that_frozen_cluster_to_the_slab_eV": 8.36, "distance_to_its_periodic_image_ang": 8.9, "atoms_from_its_middle_ang": ["Ir 1.12 -0.75 0.00", "Ir -1.12 0.75 0.00"], "nearest_slab_atoms_ang": ["C 0.00 0.00 -1.36", "C 2.54 -1.69 -1.58", "C -2.54 1.70 -1.58", "Ti 0.37 -2.28 -1.77", "Ti -0.37 2.28 -1.77", "Ti -2.26 -0.54 -1.76", "Ti 2.26 0.54 -1.76"]}, "heaped": {"shape": "a line", "raised_atoms": 1, "distances_between_neighbours_ang": [2.28], "each_atom's_nearest_in_the_slab_ang": ["C 2.03, C 2.04", "C 3.97"], "heights_over_the_clean_slab's_highest_atom_but_H_ang": [1.62, 3.9], "largest_move_of_a_slab_atom_but_H_ang": 0.22, "bader_charge_e": -0.2, "atoms'_Hirshfeld_moments_muB": [0.0, 1.4], "moment_of_the_cell_muB": 1.2, "work_function_eV": 4.72, "binding_within_the_cluster_lifted_off_and_frozen_eV": 3.99, "binding_of_that_frozen_cluster_to_the_slab_eV": 4.52, "distance_to_its_periodic_image_ang": 11.0, "atoms_from_its_middle_ang": ["Ir 0.00 0.00 -1.14", "Ir 0.00 0.00 1.14"], "nearest_slab_atoms_ang": ["C -1.22 0.81 -2.55", "C 1.23 -0.81 -2.55", "Ti 0.96 1.43 -2.89", "Ti -0.96 -1.44 -2.89"]}, "reacted": {"shape": "a line", "distances_between_neighbours_ang": [2.64], "each_atom's_nearest_in_the_slab_ang": ["C 1.94, C 2.00", "C 1.94, C 2.00"], "heights_over_the_clean_slab's_highest_atom_but_H_ang": [1.68, 1.68], "slab_bonds_parted": {"C–Ti": 1}, "largest_move_of_a_slab_atom_but_H_ang": 1.03, "bader_charge_e": -0.27, "atoms'_Hirshfeld_moments_muB": [0.0, 0.0], "moment_of_the_cell_muB": 0.0, "work_function_eV": 4.36, "distance_to_its_periodic_image_ang": 8.4, "atoms_from_its_middle_ang": ["Ir -1.29 -0.26 0.00", "Ir 1.29 0.26 0.00"], "nearest_slab_atoms_ang": ["C 0.25 -1.25 -0.65", "C 1.94 1.37 -1.54", "C -2.31 0.51 -1.55", "Ti 2.55 -0.92 -1.75", "Ti -2.00 -1.82 -1.76", "Ti -0.23 1.13 -1.79"]}}, "lone_adatom": {"binding_against_the_free_atom_eV": {"r²SCAN+rVV10": 5.07, "RPBE": 4.39, "PBEsol": 5.95}, "in_r²SCAN+rVV10": {"each_atom's_nearest_in_the_slab_ang": ["C 2.03, C 2.03"], "heights_over_the_clean_slab's_highest_atom_but_H_ang": [1.57], "largest_move_of_a_slab_atom_but_H_ang": 0.22, "bader_charge_e": -0.14, "atoms'_Hirshfeld_moments_muB": [0.0], "moment_of_the_cell_muB": 0.0, "work_function_eV": 4.25}}, "free_atom's_unpaired_electrons": {"r²SCAN+rVV10": 3.0, "RPBE": 3.0, "PBEsol": 3.0}, "bulk_metal_cohesive_energy_eV": {"r²SCAN+rVV10": 7.58, "RPBE": 6.53, "PBEsol": 8.38}, "clean_slab_in_r²SCAN+rVV10": {"work_function_eV": 4.5}, "run_times": ["relaxations with a learned potential, and not DFT, 6 runs (105 to 106 atoms): 1 to 8 s each on one shared H100.", "search for a cluster's structures on the learned potential PET-MAD-S v1.6.0, 2 runs (105 to 106 atoms): 203 to 302 s each on 8 vCPUs (AMD EPYC, Intel Xeon).", "search for a cluster's structures on the learned potential PET-OMat-S v1.0.0, 2 runs (105 to 106 atoms): 123 to 385 s each on 8 vCPUs (AMD EPYC).", "r²SCAN+rVV10 points of a first look at a cluster, in the DFT code, 8 runs (105 to 106 atoms): 93 to 185 s each on 16 vCPUs (AMD EPYC, Intel Xeon).", "r²SCAN+rVV10 points of a first look at a cluster (first steps chosen on PET-MAD-S v1.6.0, corrected to them), in the DFT code, 6 runs (105 to 106 atoms): 132 to 268 s each on 16 vCPUs (AMD EPYC, Intel Xeon).", "r²SCAN+rVV10 points of a first look at a cluster (first steps chosen on PET-OMat-S v1.0.0, corrected to them), in the DFT code, 4 runs (105 to 106 atoms): 105 to 431 s each on 16 vCPUs (AMD EPYC, Intel Xeon).", "r²SCAN+rVV10 points that relax a cluster (first steps chosen on PET-MAD-S v1.6.0, corrected to them), in the DFT code (106 atoms): 646 s on 16 vCPUs (AMD EPYC).", "r²SCAN+rVV10 points that relax a cluster, with the search for lower states, in the DFT code, 2 runs (106 atoms): 451 to 525 s each on 32 vCPUs (AMD EPYC).", "r²SCAN+rVV10 points that relax a cluster, with the search for lower states (first steps chosen on PET-MAD-S v1.6.0, corrected to them), in the DFT code, 2 runs (106 atoms): 497 to 776 s each on 32 vCPUs (AMD EPYC, Intel Xeon).", "RPBE points that relax a cluster, with the search for lower states, in the DFT code (106 atoms): 294 s on 32 vCPUs (AMD EPYC).", "PBEsol points that relax a cluster, with the search for lower states, in the DFT code (106 atoms): 208 s on 32 vCPUs (Intel Xeon).", "r²SCAN+rVV10 single points of a cluster lifted off its slab, with the search for lower states, in the DFT code, 2 runs (2 atoms): 123 to 484 s each on 8 vCPUs (AMD EPYC, Intel Xeon).", "RPBE points that relax a cluster, with the search for lower states (first steps chosen on PET-MAD-S v1.6.0, corrected to them), in the DFT code (106 atoms): 248 s on 32 vCPUs (AMD EPYC).", "PBEsol points that relax a cluster, with the search for lower states (first steps chosen on PET-MAD-S v1.6.0, corrected to them), in the DFT code (106 atoms): 158 s on 32 vCPUs (AMD EPYC).", "r²SCAN+rVV10 relaxation of a clean slab (104 atoms): 403 s on 16 vCPUs (AMD EPYC).", "test of whether clusters break a slab's bonds, on the learned potential PET-MAD-S v1.6.0 (108 atoms): 247 s on 4 vCPUs (AMD EPYC).", "test of whether clusters break a slab's bonds, on the learned potential PET-OMat-S v1.0.0 (108 atoms): 106 s on 4 vCPUs (AMD EPYC).", "drawing of a cluster's random starts, 14 runs (105 to 110 atoms): 2 to 4 s each on 4 vCPUs (AMD EPYC).", "r²SCAN+rVV10 points that relax a cluster, with the search for lower states (first steps chosen on PET-OMat-S v1.0.0, corrected to them), in the DFT code (105 atoms): 367 s on 32 vCPUs (AMD EPYC).", "RPBE relaxation of a clean slab, 2 runs (104 atoms): 24 to 392 s each on 16 vCPUs (AMD EPYC).", "RPBE points that relax a cluster, with the search for lower states (first steps chosen on PET-OMat-S v1.0.0, corrected to them), in the DFT code (105 atoms): 141 s on 32 vCPUs (AMD EPYC).", "PBEsol relaxation of a clean slab, 2 runs (104 atoms): 23 to 453 s each on 16 vCPUs (AMD EPYC).", "PBEsol points that relax a cluster, with the search for lower states (first steps chosen on PET-OMat-S v1.0.0, corrected to them), in the DFT code (105 atoms): 129 s on 32 vCPUs (AMD EPYC).", "r²SCAN+rVV10 single point of a clean slab, with the search for lower states, in the DFT code (104 atoms): 2,393 s on 16 vCPUs (Intel Xeon).", "r²SCAN+rVV10 states of a free atom in the DFT code (1 atoms): 242 s on 8 vCPUs (AMD EPYC).", "r²SCAN+rVV10 relaxation of a bulk metal in the DFT code (1 atoms): 12 s on 8 vCPUs (AMD EPYC).", "RPBE single point of a clean slab, with the search for lower states, in the DFT code (104 atoms): 231 s on 16 vCPUs (AMD EPYC).", "RPBE states of a free atom in the DFT code (1 atoms): 49 s on 8 vCPUs (AMD EPYC).", "RPBE relaxation of a bulk metal in the DFT code (1 atoms): 9 s on 8 vCPUs (AMD EPYC).", "PBEsol single point of a clean slab, with the search for lower states, in the DFT code (104 atoms): 243 s on 16 vCPUs (AMD EPYC).", "PBEsol states of a free atom in the DFT code (1 atoms): 30 s on 8 vCPUs (AMD EPYC).", "PBEsol relaxation of a bulk metal in the DFT code (1 atoms): 8 s on 8 vCPUs (AMD EPYC)."]}